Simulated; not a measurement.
{"formula": "LaCmPo6", "space_group": "Amm2", "property": "Bader charges", "method": {"name": "r²SCAN+rVV10, with Bader's analysis of the density", "program": "our DFT code", "known_error": "In our tests on over 100 crystals, our DFT code's and VASP's mean charges of an element differed by 0.01 e in the median, and by about 0.3 e at most, in perchlorates, where our DFT code's match a calculation with all the electrons."}, "notes": ["Sites are numbered by element in the order of the structure's list, and are given only where an element's atoms differ by 0.05 e or more.", "A Bader charge is not an oxidation state: in a salt it's usually smaller, and in an alloy it also counts how the atoms share the space.", "Our own script averages the atoms' charges, and gives any maximum of the density on a bond between two like atoms of a non-metal or metalloid to those atoms.", "Electrons between the atoms, as in an electride, count as an atom's unless the density has a maximum there.", "The values leave out spin–orbit coupling.", "The remaining notes are on the crystal's structure and ground state.", "Nearly all the compounds of Cm and Po from which the hull is built are copies of like elements' compounds, so a missing competing phase is likelier than usual."], "caution": "The crystal's structure or ground state is in some doubt; see the notes after the results.", "structure": {"cell": {"a": 4.552, "b": 4.541, "c": 26.837}, "sites": [["La", "2a", 0, 0, 0], ["Cm", "2b", 0.5, 0, 0.3391], ["Po", "2a", 0, 0, 0.2424], ["Po", "2a", 0, 0, 0.5994], ["Po", "2a", 0, 0, 0.8728], ["Po", "2b", 0.5, 0, 0.0995], ["Po", "2b", 0.5, 0, 0.4631], ["Po", "2b", 0.5, 0, 0.7426]], "relaxed_in": "r²SCAN+rVV10", "starting_structure": "a guess, made by putting other elements into another crystal's structure, with its cell estimated from like compounds, by learned potentials and a fit to DFT's volumes"}, "values": {"mean_charges_e": {"La": 1.59, "Cm": 1.53, "Po": -0.52}, "charges_of_unlike_sites_e": {"Po1": -0.26, "Po2": -0.27, "Po3": -1.01, "Po4": -0.27, "Po5": -1.04, "Po6": -0.26}, "mean_basin_volumes_Å3": {"La": 23.5, "Cm": 22.6, "Po": 38.5}}, "ground_state": {"method": "r²SCAN+rVV10", "program": "our DFT code", "energy_above_hull_meV_per_atom": 2, "magnetic_order": "antiferromagnetic", "kind_of_order_is_decided_in_this_method": false}, "notes_on_the_results": {"notes": ["The remaining notes are on the crystal's structure and ground state.", "The magnetic order is undecided, since the lowest states are too close to rank with confidence.", "r²SCAN+rVV10 can choose the wrong magnetic order in a metal."]}, "run_times": {"this_property": ["Our DFT code, r²SCAN+rVV10 single point with Bader charges (16 atoms, 216 k-points, spin-polarised): 9.2 min on 16 vCPUs (Intel Xeon)."]}}